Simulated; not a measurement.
{"series": "On fluorinated bixbyite Y₂O₃(111), with 3.1 F per nm², one Y atom takes one CO after another", "what_changes": "their number", "about": "These values are gathered from the members' own records, and the series may have further members that aren't given here. A pair of members is compared in the methods that have both. The methods disagree on it if two put it in opposite orders, each by more than any stated margin, and it's otherwise too close to tell if one is within that margin. Signs are counted likewise. A percentage is null where the mean size is within the margin. Agreement between methods doesn't show that they're right.", "quantities": [{"quantity": "the energy of the whole removal from this site, in eV", "methods_and_checks": ["A model of a step in thermal atomic layer etching. Materials and reagents are varied systematically, so this pair needn't be a known or workable etch. Each value is the energy of its equation's right side less the left, so a large positive one is a very unfavourable step. What isn't in square brackets is a gas. Each gas is the one written molecule, though some would condense or form dimers, as those of Al and Ga do strongly. Plane-wave PAW DFT, with no zero-point terms. Learned potentials proposed the structures, r²SCAN+rVV10 converged them, and any other method is a single point on those. RPBE has no dispersion term, so can put a state that dispersion binds, as it does a large adsorbed molecule, far too high. This sort of step hasn't been checked against measurements on surfaces. With two or more ligands on the atom, one search alone can miss a far lower form. "], "members": [{"member": "1", "note": "[surface] + CO → [vacancy] + YF₃(CO).", "r²SCAN+rVV10": 8.03, "HSE06-D3(BJ)": 7.8, "rev-vdW-DF2": 7.15, "RPBE": 5.44, "ωB97M-V": 8.35}, {"member": "2", "note": "[surface] + 2 CO → [vacancy] + YF₃(CO)₂.", "r²SCAN+rVV10": 7.55, "HSE06-D3(BJ)": 7.35, "rev-vdW-DF2": 6.71, "RPBE": 5.13, "ωB97M-V": 7.91}], "agreement": {"margin": 0.03, "all methods but RPBE": {"on_each_member's_sign": {"agree": 2, "disagree": 0}, "on_each_pair's_order": {"agree": 1, "disagree": 0}}, "all methods": {"on_each_member's_sign": {"agree": 2, "disagree": 0}, "on_each_pair's_order": {"agree": 1, "disagree": 0}}, "HSE06-D3(BJ) against r²SCAN+rVV10": {"on_each_member's_sign": {"agree": 2, "disagree": 0}, "on_each_pair's_order": {"agree": 1, "disagree": 0}, "mean_difference": -0.215, "mean_absolute_difference_as_percent_of_the_mean_size": 2.8, "mean_absolute_difference_in_changes_between_members_as_percent_of_their_mean_size": 6.2}, "rev-vdW-DF2 against r²SCAN+rVV10": {"on_each_member's_sign": {"agree": 2, "disagree": 0}, "on_each_pair's_order": {"agree": 1, "disagree": 0}, "mean_difference": -0.86, "mean_absolute_difference_as_percent_of_the_mean_size": 11.0, "mean_absolute_difference_in_changes_between_members_as_percent_of_their_mean_size": 8.3}, "ωB97M-V against r²SCAN+rVV10": {"on_each_member's_sign": {"agree": 2, "disagree": 0}, "on_each_pair's_order": {"agree": 1, "disagree": 0}, "mean_difference": 0.34, "mean_absolute_difference_as_percent_of_the_mean_size": 4.4, "mean_absolute_difference_in_changes_between_members_as_percent_of_their_mean_size": 8.3}, "RPBE against r²SCAN+rVV10": {"on_each_member's_sign": {"agree": 2, "disagree": 0}, "on_each_pair's_order": {"agree": 1, "disagree": 0}, "mean_difference": -2.5, "mean_absolute_difference_as_percent_of_the_mean_size": 32.2, "mean_absolute_difference_in_changes_between_members_as_percent_of_their_mean_size": 35.4}}}]}